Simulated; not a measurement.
{"material": "amorphous Si₅₆Al₂₅Ta₁₉ oxynitride with 29% N", "family": "silicate, aluminate and oxynitride glasses", "design": {"Al": 25, "Mg": 0, "Sr": 0, "La": 0, "Y": 0, "Sc": 0, "Ta": 19, "Ti": 0, "nitrogen": 29}, "nominal_atomic_percent": {"Si": 20.58, "Al": 9.19, "Ta": 6.98, "O": 44.9, "N": 18.34}, "method": "One small cell of this glass, which a learned potential quenched from the melt. r²SCAN in the DFT code relaxed the atoms without spin, in a cell whose volume the potential had set, and HSE06 was run on the result. A gap lies between a cell's highest filled and lowest empty levels at Γ, so tail and defect states count. The formation energy is from the elements' crystals and O₂ and N₂ molecules, with no correction. The quench is many orders of magnitude faster than any real melt's, and the glass has no hydrogen or pores, so a deposited film may be denser or lighter. This composition may crystallise, unmix or lose nitrogen when it is really melted.", "check_against_measurements": "None of these values has been checked against measurements.", "atoms_in_the_cell": {"Al": 8, "N": 15, "O": 36, "Si": 17, "Ta": 5}, "shows_crystalline_order": false, "formation_energy_ev_per_atom": -2.329, "r2scan_gap_ev": 2.589, "hse06_gap_ev": 3.523, "relaxation": {"converged": true, "steps": 8, "energy_change_ev": -0.26, "largest_force_left_ev_per_angstrom": 0.025}, "structure_from_the_learned_potential": {"cubic_cell_side_angstrom": 10.279, "positions_angstrom": {"Al": [[6.896, 0.497, 7.273], [6.922, 5.707, 0.345], [7.504, 6.127, 3.328], [7.763, 8.849, 2.41], [4.194, 2.059, 6.788], [8.248, 2.767, 9.78], [9.738, 6.877, 9.763], [9.016, 0.571, 4.65]], "N": [[9.109, 3.125, 1.16], [2.461, 1.623, 6.712], [8.672, 3.942, 5.936], [4.488, 3.022, 8.414], [7.195, 9.363, 8.459], [9.402, 7.003, 5.697], [8.834, 4.819, 3.288], [3.236, 4.59, 0.458], [7.245, 2.246, 7.932], [3.11, 2.156, 0.685], [1.06, 9.605, 8.271], [2.197, 9.558, 0.673], [4.1, 5.761, 5.619], [9.59, 8.723, 10.167], [10.233, 1.875, 6.84]], "O": [[8.764, 7.531, 3.085], [1.49, 6.484, 4.445], [8.331, 0.959, 0.084], [9.271, 3.561, 8.588], [6.293, 6.865, 9.502], [7.78, 0.529, 5.801], [1.809, 3.311, 8.681], [5.059, 0.479, 6.957], [0.036, 9.676, 5.108], [8.909, 6.362, 8.322], [4.664, 8.402, 7.921], [5.36, 0.689, 3.697], [0.543, 0.941, 0.127], [6.829, 5.838, 4.95], [8.677, 0.029, 2.899], [4.691, 2.745, 5.244], [2.72, 6.959, 1.586], [6.383, 8.51, 3.331], [4.922, 2.989, 2.512], [6.788, 4.028, 9.797], [0.782, 5.054, 1.659], [1.173, 1.331, 2.401], [9.421, 2.161, 3.864], [7.169, 9.055, 0.841], [7.011, 2.823, 3.985], [6.217, 4.723, 7.192], [2.736, 9.318, 6.177], [6.535, 7.083, 6.932], [3.793, 9.047, 2.845], [8.777, 5.779, 0.609], [1.143, 6.429, 9.815], [1.161, 8.65, 2.89], [1.592, 4.138, 6.171], [6.483, 5.88, 1.978], [4.983, 8.804, 5.279], [2.785, 4.069, 3.167]], "Si": [[3.189, 3.27, 9.557], [1.381, 2.834, 7.163], [4.268, 9.295, 6.621], [9.474, 4.707, 1.725], [8.478, 3.496, 4.278], [8.835, 2.804, 7.213], [5.483, 2.311, 3.896], [5.657, 5.884, 6.1], [3.536, 3.48, 1.81], [0.776, 9.558, 9.879], [1.974, 5.764, 0.744], [5.103, 9.349, 3.756], [8.079, 9.591, 9.923], [6.1, 3.532, 8.337], [2.513, 8.509, 2.003], [2.0, 0.952, 1.028], [6.198, 7.953, 8.342]], "Ta": [[1.183, 0.135, 6.664], [2.597, 5.025, 4.834], [0.055, 7.779, 4.253], [9.607, 1.433, 1.798], [8.353, 5.848, 6.638]]}}, "structure_relaxed_by_dft": {"cubic_cell_side_angstrom": 10.279, "positions_angstrom": {"Al": [[6.897, 0.496, 7.264], [6.922, 5.709, 0.338], [7.488, 6.102, 3.315], [7.715, 8.861, 2.389], [4.188, 2.036, 6.814], [8.232, 2.757, 9.791], [9.772, 6.878, 9.754], [8.95, 0.575, 4.608]], "N": [[9.147, 3.129, 1.16], [2.467, 1.6, 6.777], [8.687, 3.954, 5.953], [4.487, 3.004, 8.448], [7.21, 9.36, 8.448], [9.484, 6.944, 5.695], [8.838, 4.81, 3.261], [3.265, 4.601, 0.471], [7.266, 2.233, 7.951], [3.075, 2.19, 0.722], [0.956, 9.573, 8.238], [2.19, 9.554, 0.648], [4.108, 5.758, 5.608], [9.588, 8.719, 10.201], [10.227, 1.873, 6.904]], "O": [[8.726, 7.554, 3.115], [1.485, 6.546, 4.463], [8.341, 0.935, 0.081], [9.253, 3.609, 8.633], [6.314, 6.858, 9.479], [7.739, 0.496, 5.77], [1.806, 3.34, 8.7], [5.06, 0.459, 6.974], [10.261, 9.661, 5.066], [8.923, 6.372, 8.316], [4.689, 8.359, 7.891], [5.394, 0.703, 3.695], [0.557, 0.954, 0.093], [6.851, 5.776, 4.947], [8.626, 0.041, 2.87], [4.697, 2.717, 5.277], [2.794, 6.963, 1.584], [6.333, 8.504, 3.291], [4.904, 3.01, 2.54], [6.782, 4.021, 9.808], [0.813, 5.11, 1.654], [1.146, 1.3, 2.394], [9.416, 2.157, 3.854], [7.132, 9.021, 0.812], [7.001, 2.861, 4.018], [6.213, 4.696, 7.21], [2.735, 9.33, 6.225], [6.578, 7.07, 6.898], [3.751, 9.122, 2.853], [8.799, 5.787, 0.613], [1.191, 6.479, 9.815], [1.159, 8.546, 2.84], [1.621, 4.104, 6.15], [6.475, 5.894, 1.963], [4.97, 8.818, 5.258], [2.757, 4.099, 3.19]], "Si": [[3.184, 3.284, 9.573], [1.391, 2.823, 7.181], [4.28, 9.282, 6.621], [9.518, 4.723, 1.714], [8.486, 3.503, 4.286], [8.856, 2.837, 7.256], [5.48, 2.321, 3.917], [5.674, 5.828, 6.093], [3.518, 3.503, 1.847], [0.76, 9.557, 9.866], [2.024, 5.798, 0.737], [5.09, 9.379, 3.744], [8.072, 9.561, 9.923], [6.095, 3.507, 8.354], [2.535, 8.507, 1.977], [2.002, 0.948, 1.02], [6.226, 7.945, 8.32]], "Ta": [[1.179, 0.119, 6.658], [2.571, 5.078, 4.839], [0.033, 7.834, 4.24], [9.606, 1.414, 1.754], [8.378, 5.867, 6.636]]}}, "run_times": ["a learned potential's quench at 7 K/ps in LAMMPS, 4 melts to a run, 4 runs (400 atoms): 2,966 to 3,001 s each on 4 vCPUs (AMD EPYC).", "a learned potential's quench of 6 small cells in LAMMPS (82 atoms): 177 s on 4 vCPUs (AMD EPYC).", "r²SCAN relaxation, 6 runs (79 to 82 atoms): 32 to 54 s each on 16 vCPUs (Intel Xeon).", "r²SCAN single point, 6 runs (79 to 82 atoms): 8 to 11 s each on 16 vCPUs (Intel Xeon).", "HSE06 single point, 6 runs (79 to 82 atoms): 16 to 26 s each on 16 vCPUs (Intel Xeon)."]}